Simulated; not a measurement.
{"property": "how strain changes a point defect's energies", "host": "β-Ga2O3", "formula": "Ga2O3", "defect": "Be on a site of Ga paired with S on a site of O", "symbol": "Be_Ga–S_O", "method": "Plane-wave PAW DFT, in a supercell of 170 sites with one k-point away from Γ, Gaussian smearing of 0.01 eV and no symmetry, at 0 K and without vibrations, dispersion or spin–orbit coupling. Each charge starts from its own lowest site, structure and spin, which a search of many sites, rebonded shapes and random moves had found in r²SCAN and HSE06, without strain and with an older build. HSE06 relaxed the atoms to 0.005 eV/Å without strain, and to 0.01 at each strain of the series. DD-r²SCAN and r²SCAN each moved the atoms again, without strain. Each method has its own lattice and elastic constants, and its cutoff's middle is 510 eV in HSE06, 570 eV in DD-r²SCAN and 570 eV in r²SCAN. DD-r²SCAN is a dielectric-dependent global hybrid on r²SCAN, whose 26.5% of exact exchange is the inverse of r²SCAN's optical permittivity. G₀W₀ gives only the slope of the host's gap, on r²SCAN's orbitals and lattice and among 4×2×2 k-points, and warned that its gap or screening isn't converged. Each relaxed cell was searched for lower electronic states. A strained one starts from the unstrained structure and magnetic order, so another form may come lower under strain. Dipoles come from the stress less the perfect supercell's, averaged over the defect's own symmetry. Charged formation energies have Kumagai and Oba's correction, with r²SCAN's static permittivity and its slope in the strain. Their dipoles take the band edge's own slope, in place of the program's estimated offset.", "known_error": "Against measurements, and as a share of their mean size, HSE06 missed the volumes of 12 dopants in Si, Ge, GaAs and diamond by 20% on average, the pressure shifts of 16 levels in Si, Ge, GaAs and InP by 19%, and the traceless dipoles of 6 defects in Si and diamond by 26%, with every clear sign right. Most of those levels' shifts are largely the band's own. No other host was checked, and so no oxide or nitride.", "definitions": "Strain and stress are positive in tension. The conventional cell's a lies along x and its b in the plane of x and y, and tensors are listed as xx, yy, zz, yz, xz and xy. The elastic dipole is minus the formation energy's slope in the strain, with the atoms' chemical potentials fixed. The relaxation volume is that energy's slope in the pressure, where 1 Å³ is 6.24 meV/GPa. It's the crystal's change of volume at a fixed number of sites. An atom's listed neighbours are only its nearest, and may leave out bonds that are over about a tenth longer. A charged defect's values depend on where its electrons go, and have the Fermi level tied to the valence band's top unless they name the conduction band. Where a strain splits either edge, dipoles and slopes take its mean, while the series takes the highest valence state and the lowest conduction one. Under biaxial strain the crystal is a film on the named plane with a free face, and under uniaxial stress a bar along the named direction with free sides, both by linear elasticity. The values hold only for the printed form and its copies under the host's symmetry. Any form on an unlike site or along an unlike bond wasn't strained, though it can lie close in energy and have slopes of the other sign.", "notes": [], "host_crystal": {"space_group": "C2/m", "a_b_c_Å": {"HSE06": [12.279, 3.042, 5.808], "DD-r²SCAN": [12.163, 3.017, 5.77], "r²SCAN": [12.256, 3.04, 5.809]}, "β_in_HSE06_degrees": 103.8, "volume_per_atom_Å3": {"HSE06": 10.53, "DD-r²SCAN": 10.28, "r²SCAN": 10.51}, "bulk_modulus_GPa": {"HSE06": 181, "DD-r²SCAN": 197, "r²SCAN": 181}, "elastic_constants_in_HSE06_GPa": {"C11": 246, "C12": 127, "C13": 135, "C15": -19, "C22": 357, "C23": 81, "C25": 14, "C33": 358, "C35": 8, "C44": 52, "C46": 18, "C55": 76, "C66": 99}, "band_gap_eV": {"HSE06": 4.19, "DD-r²SCAN": 5.74, "r²SCAN": 3.02}, "gap_under_pressure_meV_per_GPa": {"HSE06": 46.3, "DD-r²SCAN": 44.7, "r²SCAN": 45.0, "G₀W₀": 53.8}, "dipole_to_add_per_unit_charge_for_the_conduction_band_in_HSE06_eV": [8.4, 7.8, 9.0, 0.0, -0.6, 0.0]}, "states": [{"charge": 3, "net_spin_μB": 0, "structure_in_HSE06": {"point_group_within_0.1_Å": "m", "in_words": "One Be lies between the sites, with 3 O at 1.59 to 1.65 Å and 1 S at 2.12 Å. One S lies between the sites, with 2 O at 1.56 to 1.57 Å and 1 Be at 2.12 Å. A site of Ga, which in the perfect crystal has 6 neighbours at a mean 2.00 Å, is empty, with 5 O at 1.85 to 2.08 Å from its middle. A site of O, which in the perfect crystal has 4 neighbours at a mean 2.01 Å, is empty, with 3 Ga at 2.24 to 2.31 Å from its middle. The host's other largest moves are O by 0.41 Å, O by 0.40 Å and Ga by 0.38 Å.", "nearest_atoms_Å": ["Be -1.18 0.00 0.57", "S 0.41 0.00 -0.84", "O 0.01 1.30 -1.61", "O 0.01 -1.31 -1.61", "O -2.40 0.00 -0.44", "O -0.78 -1.44 1.27", "O -0.79 1.44 1.27", "Ga 2.90 -0.01 -1.13", "Ga 1.09 1.66 2.04", "Ga 1.09 -1.67 2.05"]}, "Bader_charges_and_volumes_in_HSE06": "Be +1.74 e and 1.5 Å³; S +1.28 e and 13.5 Å³; the perfect host's Ga +2.01 e and 7.7 Å³; the perfect host's O -1.34 e and 12.4 Å³", "elastic_dipole_eV": {"HSE06": [3.0, 10.2, 27.2, 0.0, -5.9, 0.0], "DD-r²SCAN": [3.8, 10.9, 27.7, 0.0, -5.8, 0.0], "r²SCAN": [2.5, 8.9, 26.0, 0.0, -6.1, 0.0]}, "relaxation_volume_Å3": {"HSE06": 10.2, "DD-r²SCAN": 9.8, "r²SCAN": 9.3}, "relaxation_volume_with_the_Fermi_level_at_the_conduction_band_Å3": {"HSE06": 32.5, "DD-r²SCAN": 31.3, "r²SCAN": 30.9}, "slopes_of_the_formation_energy": {"meV_per_%_of_biaxial_strain": {"(0 0 1)": {"HSE06": 41, "DD-r²SCAN": 36, "r²SCAN": 58}}, "meV_per_%_of_strain_under_uniaxial_stress": {"[1 0 0]": {"HSE06": 106, "DD-r²SCAN": 103, "r²SCAN": 108}}}}, {"charge": 1, "net_spin_μB": 0, "structure_in_HSE06": {"point_group_within_0.1_Å": "1", "in_words": "One Be has 3 O at 1.60 to 1.66 Å and 1 S at 2.14 Å, and lies 0.49 Å from a site of Ga, which in the perfect crystal has 4 neighbours at a mean 1.84 Å. One S has 1 O at 1.69 Å, 1 Be at 2.14 Å and 1 Ga at 2.34 Å, and lies 0.64 Å from a site of O, which in the perfect crystal has 3 neighbours at a mean 1.91 Å. One O lies between the sites, with 1 S at 1.69 Å and 1 Ga at 1.93 Å. A site of O, which in the perfect crystal has 3 neighbours at a mean 1.91 Å, is empty, with 3 Ga at 2.07 to 2.19 Å from its middle.", "nearest_atoms_Å": ["Be 1.64 0.65 1.08", "O -0.87 -0.27 -0.38", "S 0.60 0.46 -0.78", "O 2.44 2.02 0.95", "O 2.48 -0.73 1.03", "O 0.25 0.69 1.99", "Ga -1.88 -0.77 -1.95", "Ga -1.65 0.82 1.29", "Ga -1.75 -2.51 1.43", "Ga 1.42 -0.98 -2.43"]}, "Bader_charges_and_volumes_in_HSE06": "Be +1.74 e and 1.5 Å³; S -0.09 e and 17.6 Å³; O -1.24 e and 12.3 Å³", "elastic_dipole_eV": {"HSE06": [-4.5, 2.2, 10.6, -1.0, 4.2, -5.1], "DD-r²SCAN": [-4.3, 2.8, 11.2, -0.9, 4.8, -5.4], "r²SCAN": [-4.3, 2.4, 10.3, -0.8, 4.3, -5.1]}, "relaxation_volume_Å3": {"HSE06": 1.5, "DD-r²SCAN": 1.7, "r²SCAN": 1.5}, "relaxation_volume_with_the_Fermi_level_at_the_conduction_band_Å3": {"HSE06": 8.9, "DD-r²SCAN": 8.8, "r²SCAN": 8.7}, "slopes_of_the_formation_energy": {"meV_per_%_of_biaxial_strain": {"(0 0 1)": {"HSE06": 82, "DD-r²SCAN": 78, "r²SCAN": 77}}, "meV_per_%_of_strain_under_uniaxial_stress": {"[1 0 0]": {"HSE06": 71, "DD-r²SCAN": 71, "r²SCAN": 69}}}}, {"charge": -1, "net_spin_μB": 0, "structure_in_HSE06": {"point_group_within_0.1_Å": "m", "in_words": "One Be has 3 O at 1.63 to 1.68 Å and 1 S at 2.13 Å, and lies 0.37 Å from a site of Ga, which in the perfect crystal has 4 neighbours at a mean 1.84 Å. One S has 1 Be at 2.13 Å and 2 Ga at 2.25 to 2.26 Å, and lies 0.42 Å from a site of O, which in the perfect crystal has 3 neighbours at a mean 1.91 Å.", "nearest_atoms_Å": ["Be 0.46 0.00 0.96", "S -0.45 0.00 -0.96", "O 1.31 -1.39 0.98", "O 1.31 1.38 0.98", "O -0.90 -0.01 1.95", "Ga 0.26 -1.60 -2.38", "Ga 0.26 1.60 -2.40"]}, "Bader_charges_and_volumes_in_HSE06": "Be +1.74 e and 1.5 Å³; S -1.14 e and 21.3 Å³", "elastic_dipole_eV": {"HSE06": [0.1, 0.2, 10.6, 0.0, -0.3, 0.0], "DD-r²SCAN": [0.6, 1.0, 11.8, 0.0, -0.4, 0.0], "r²SCAN": [0.9, 1.1, 10.9, 0.0, -0.2, 0.0]}, "relaxation_volume_Å3": {"HSE06": 2.7, "DD-r²SCAN": 3.0, "r²SCAN": 3.2}, "relaxation_volume_with_the_Fermi_level_at_the_conduction_band_Å3": {"HSE06": -4.7, "DD-r²SCAN": -4.1, "r²SCAN": -4.0}, "slopes_of_the_formation_energy": {"meV_per_%_of_biaxial_strain": {"(0 0 1)": {"HSE06": 62, "DD-r²SCAN": 58, "r²SCAN": 48}}, "meV_per_%_of_strain_under_uniaxial_stress": {"[1 0 0]": {"HSE06": 34, "DD-r²SCAN": 37, "r²SCAN": 30}}}}], "levels": [{"transition": "(+3/+1)", "notes": ["These charges' lowest forms are different centres, on unlike sites, along unlike axes or with their parts exchanged. So this level and its shifts hold only if the defect can move from one to the other."], "above_the_valence_band_eV": {"HSE06": 1.81, "DD-r²SCAN": 2.39, "r²SCAN": 0.82}, "growth_of_its_distance_from_the_valence_band_meV_per_GPa": {"HSE06": -27, "DD-r²SCAN": -25, "r²SCAN": -24}, "growth_of_its_distance_from_the_conduction_band_meV_per_GPa": {"HSE06": 74, "DD-r²SCAN": 70, "r²SCAN": 69}}, {"transition": "(+1/-1)", "above_the_valence_band_eV": {"HSE06": 2.09, "DD-r²SCAN": 2.74, "r²SCAN": 1.17}, "growth_of_its_distance_from_the_valence_band_meV_per_GPa": {"HSE06": 4, "DD-r²SCAN": 4, "r²SCAN": 5}, "growth_of_its_distance_from_the_conduction_band_meV_per_GPa": {"HSE06": 43, "DD-r²SCAN": 40, "r²SCAN": 40}}], "agreement_of_the_methods": "Each of the defect's volumes and slopes has 3 methods. Of the 16 that aren't close to zero, they agree on every sign, and their range is a median 10% of the largest size. They agree on the order of the charges' volumes.", "series_in_HSE06": {"hydrostatic_pressure": {"volume_change_%": [-1.5, 0.0, 1.5], "pressure_GPa": [2.8, 0.0, -2.63], "band_gap_eV": [4.316, 4.19, 4.065], "charge_+3": {"change_in_formation_energy_meV": [177, 0, -187], "the_same_at_the_conduction_band_meV": [554, 0, -563], "mean_distance_from_Be_to_its_3_nearest_O_Å": [1.622, 1.629, 1.636], "mean_distance_from_S_to_its_2_nearest_O_Å": [1.566, 1.565, 1.565]}, "charge_+1": {"change_in_formation_energy_meV": [24, 0, -28], "the_same_at_the_conduction_band_meV": [149, 0, -154], "mean_distance_from_Be_to_its_3_nearest_O_Å": [1.615, 1.624, 1.632], "mean_distance_from_S_to_its_1_nearest_O_Å": [1.688, 1.689, 1.689]}, "charge_-1": {"change_in_formation_energy_meV": [44, 0, -45], "mean_distance_from_Be_to_its_3_nearest_O_Å": [1.636, 1.645, 1.655], "mean_distance_from_S_to_its_1_nearest_Be_Å": [2.117, 2.129, 2.141]}, "(+3/+1)_between_different_centres_above_the_valence_band_eV": [1.729, 1.806, 1.885], "(+1/-1)_above_the_valence_band_eV": [2.103, 2.092, 2.084]}, "biaxial_strain_on_(0 0 1)": {"strain_%": [-2.0, -1.0, 0.0, 1.0, 2.0], "stress_GPa": [-7.17, -3.62, 0.0, 3.62, 7.17], "volume_change_per_unit_strain": 1.39, "band_gap_eV": [4.386, 4.293, 4.19, 4.038, 3.861], "rise_of_the_valence_top_beyond_its_mean_slope_meV": [-2, -1, 0, 41, 98], "charge_+3": {"change_in_formation_energy_meV": [-94, -42, 0, 150, 330], "the_same_at_the_conduction_band_meV": [493, 266, 0, -307, -657], "mean_distance_from_Be_to_its_3_nearest_O_Å": [1.61, 1.619, 1.629, 1.639, 1.65], "mean_distance_from_S_to_its_2_nearest_O_Å": [1.567, 1.566, 1.565, 1.565, 1.564]}, "charge_+1": {"change_in_formation_energy_meV": [-167, -84, 0, 120, 247], "the_same_at_the_conduction_band_meV": [28, 19, 0, -32, -82], "mean_distance_from_Be_to_its_3_nearest_O_Å": [1.597, 1.61, 1.624, 1.638, 1.651], "mean_distance_from_S_to_its_1_nearest_O_Å": [1.691, 1.69, 1.689, 1.688, 1.687]}, "charge_-1": {"change_in_formation_energy_meV": [-132, -64, 0, 17, 8], "mean_distance_from_Be_to_its_3_nearest_O_Å": [1.613, 1.629, 1.645, 1.662, 1.679], "mean_distance_from_S_to_its_1_nearest_Be_Å": [2.159, 2.144, 2.129, 2.117, 2.106]}, "(+3/+1)_between_different_centres_above_the_valence_band_eV": [1.769, 1.785, 1.806, 1.791, 1.764], "(+1/-1)_above_the_valence_band_eV": [2.11, 2.102, 2.092, 2.04, 1.973]}, "uniaxial_stress_along_[1 0 0]": {"strain_%": [-1.0, 0.0, 1.0], "stress_GPa": [-1.6, 0.0, 1.59], "volume_change_per_unit_strain": 0.39, "band_gap_eV": [4.221, 4.19, 4.157], "charge_+3": {"change_in_formation_energy_meV": [-110, 0, 111], "the_same_at_the_conduction_band_meV": [-17, 0, 11], "mean_distance_from_Be_to_its_3_nearest_O_Å": [1.626, 1.629, 1.632], "mean_distance_from_S_to_its_2_nearest_O_Å": [1.564, 1.565, 1.567]}, "charge_+1": {"change_in_formation_energy_meV": [-72, 0, 74], "the_same_at_the_conduction_band_meV": [-41, 0, 41], "mean_distance_from_Be_to_its_3_nearest_O_Å": [1.621, 1.624, 1.627], "mean_distance_from_S_to_its_1_nearest_O_Å": [1.689, 1.689, 1.688]}, "charge_-1": {"change_in_formation_energy_meV": [-35, 0, 30], "mean_distance_from_Be_to_its_3_nearest_O_Å": [1.641, 1.645, 1.65], "mean_distance_from_S_to_its_1_nearest_Be_Å": [2.134, 2.129, 2.125]}, "(+3/+1)_between_different_centres_above_the_valence_band_eV": [1.825, 1.806, 1.788], "(+1/-1)_above_the_valence_band_eV": [2.111, 2.092, 2.07]}}, "run_times": ["HSE06 relaxation and search for lower states of the perfect supercell, in the DFT code (170 atoms): 29 s on one H200.", "HSE06 relaxation and search for lower states, in the DFT code, 3 runs (170 atoms): 33 to 45 s each on one H100.", "HSE06 relaxations and searches for lower states under strain of the perfect supercell, in the DFT code, 2 runs (170 atoms): 53 to 57 s each on one H200.", "HSE06 relaxations and searches for lower states under strain of the perfect supercell, in the DFT code (170 atoms): 91 s on one H100.", "HSE06 relaxations and searches for lower states under strain, in the DFT code, 3 runs (170 atoms): 225 to 228 s each on one H100.", "DD-r²SCAN relaxation and search for lower states of the perfect supercell, in the DFT code (170 atoms): 42 s on one H200.", "DD-r²SCAN relaxation and search for lower states, in the DFT code, 3 runs (170 atoms): 45 to 48 s each on one H100.", "r²SCAN relaxation and search for lower states of the perfect supercell, in the DFT code (170 atoms): 139 s on 8 vCPUs (AMD EPYC).", "r²SCAN relaxation and search for lower states, in the DFT code, 3 runs (170 atoms): 221 to 260 s each on 8 vCPUs (AMD EPYC 9755)."]}